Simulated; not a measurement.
{"formula": "Cm2Zr2O7", "space_group": "Fd-3m", "property": "magnetic ordering temperature, exchange couplings and magnons", "method": {"name": "r²SCAN fit to collinear orders' energies, with a classical Monte Carlo", "program": "The DFT code and UppASD 6.0.2", "known_error": "Our tests had too few crystals with such spins to give its error."}, "notes": ["These values belong to the calculated collinear order, which may well not be the real one, and another order would have others.", "The couplings are from the energies of collinear orders, with the relaxed crystal held. 10 runs were made, in cells of up to 44 atoms. The k-meshes have 25 to 27 points.", "The Curie–Weiss temperature is much rougher than an ordering temperature, and can have the wrong sign where couplings compete.", "With the same couplings, quantum spins S would have mean-field and Curie–Weiss temperatures (S + 1)/S times as large as these classical ones.", "The remaining notes are on the crystal's structure and ground state.", "Nearly all the compounds of Cm from which the hull is built are copies of like elements' compounds, so a missing competing phase is likelier than usual.", "The gap in r²SCAN is typically 20 to 30% too narrow, by our tests.", "With spin–orbit coupling a gap in r²SCAN is usually too narrow, so it needn't be nearer the real one than the gap without.", "r²SCAN can choose the wrong magnetic order, or give one to a crystal that really has none."], "caution": "Some of these results are doubtful; see the notes after them.", "values": {"neel_temperature_K": null}, "structure": {"origin_choice": 2, "cell": {"a": 10.676}, "sites": [["Cm", "16c", 0, 0, 0], ["Zr", "16d", 0.5, 0.5, 0.5], ["O", "8a", 0.125, 0.125, 0.125], ["O", "48f", 0.415, 0.125, 0.125]], "relaxed_in": "r²SCAN", "starting_structure": "a guess, made by putting other elements into another crystal's structure, with its cell estimated from like compounds, by learned potentials and a fit to DFT's volumes"}, "ground_state": {"method": "r²SCAN", "program": "dft", "energy_above_hull_meV_per_atom": 0, "magnetic_order": "antiferromagnetic"}, "notes_on_the_results": {"notes": ["Because of the f moments of Cm, none of the figures below is given as a value.", "They are fitted to E = −Σ J e·e over pairs of unit vectors, so a positive J favours parallel spins. There are 4 couplings, out to 7.5 Å, which take in those of longer bonds. The fit misses the energies by 0.01 meV per spin, where those energies span 15 meV per spin. The spins are Cm 7.0 μB, by the orders' net moments. Spin–orbit coupling is left out, and the functional describes the f moments of Cm badly, so what follows may be far from the truth.", "The chief couplings in meV, each with the first atom's number of such neighbours and how their spins lie: Cm–Cm −3.82 (6 at 3.77 Å, 67% opposed), −0.01 (12 at 6.54 Å, 67% opposed), −0.03 (6 at 7.55 Å, parallel), −0.02 (6 at 7.55 Å, parallel).", "All of one atom's couplings add up to: Cm +7.40 meV. In such a sum each counts as positive where it favours this order. In the model, parallel spins lie 15 meV per spin above this order, with the structure held.", "Cooled in UppASD, the model ends in a spiral or canted state, 0.14 meV per spin below this order. That gain is 3.7% of the cooled state's energy. In that state the Cm–Cm pairs at 3.77 Å that are opposed in this order have a mean cosine of −0.42, and the Cm–Cm pairs at 3.77 Å that are parallel in this order have a mean cosine of −0.16.", "In a classical Monte Carlo (UppASD) it is disordered even at a twenty-fifth of the 30 K of mean field, so no ordering temperature or magnons are given. The Curie–Weiss temperature is −90 K for these classical spins."]}, "run_times": {"this_property": ["r²SCAN single point, 3 runs (22 atoms, 3×3×3 k-mesh, spin-polarised): 33 to 49 s each on 4 vCPUs (Intel Xeon), summing to 1.9 min.", "r²SCAN single point, 7 runs (44 atoms, spin-polarised): from 27 s (3×3×3 k-mesh) to 74 s (25 k-points) on 16 vCPUs (Intel Xeon), summing to 5.2 min.", "UppASD, classical Heisenberg Monte Carlo temperature scan with the model's ground state (4 spins and 60 couplings per cell, supercells of some thousands of spins): 10 s on 16 vCPUs (Intel Xeon).", "Together these used 94 vCPU-minutes."]}}